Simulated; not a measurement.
{"material": "Pbcn V₂C(110) on P3₁21 Te(10-10)", "family": "metals on semiconductors and insulators", "design": {"substrate": "Te", "film": "V2C", "fit": 1}, "method": "One abrupt interface between two stoichiometric slabs in vacuum, at 0 K, with the film strained to the substrate. Indices are on the axes of each space group's standard setting. Each crystal was relaxed beforehand in r²SCAN+rVV10 in VASP. The learned potential PET-MAD ranked its faces and endings, and with D3 chose the arrangement, and but for magnetic metals and some other magnets set the film's thinning and inner displacements and each slab's far face, which DFT holds as they are. r²SCAN+rVV10 in our DFT code (PAW, 480 eV, dipole correction) relaxed up to 6 Å on each side of the interface, and the same atoms of each slab alone, for up to three pairs of endings. The values are those of the pair with the highest work of separation less the cost of its two cuts, which is the potential's less what the bare slabs gain in DFT. Band edges are those of the unstrained bulk crystals in HSE06, plus any spin–orbit shift from r²SCAN in VASP, lined up by the atoms' potentials in each slab's middle, and followed to the interface along any field there.", "check_against_measurements": {"summary": "The barriers were compared with published measurements on 249 pairs, whatever face was measured and with a pair's two barriers related by its measured gap, and were 0.45 eV off for electrons and 0.53 for holes (root mean square), with the largest misses on wide gaps. Their differences between two substrates under one metal beat predicting none, though for electrons only narrowly without the gaps of over 5 eV, but those between two metals on one substrate didn't: they were 0.44 eV off against 0.38, though 70% of those measured at 0.2 eV or more had the right sign. The works were compared with those of 62 pairs, mostly from liquid drops on ceramics or glass and then raised by 28% (the median by which the solid metals' calculated surface energies exceed their liquids' measured surface tensions), and were 0.76 J/m² too high on average, most of all on nitrides, SiC and diamond, and their differences were worse than predicting none (1.04 against 0.54 J/m²). The dipole is unchecked. Where two metals' barriers were calculated to differ by 0.65 eV or more, the measured difference was typically a third of that, so a ranking of metals is the calculation's, and may not hold in real contacts. The 25 electron barriers that were calculated at 0.6 eV or less, with 1.5 eV or more for holes, were 0.5 eV too low on average. About a fifth of the library was added after this comparison: most of its magnets, ordered alloys and semimetals, every crystal of over 24 atoms, and those with Pr, Nd or a noble gas. Eleven electron barriers with those metals, seven of them Cr's, were then 0.77 eV off, or 0.43 without Cr on BN, which was 2.2 eV too low. Three more were stopped unfinished.", "properties": {"electron barrier": {"bar": "missed, with an error in a change of substrate of 0.63 eV, against a bar of 0.40 and 1.31 for predicting no change", "least_change_taken_as_resolved": "0.65 eV"}, "hole barrier": {"bar": "missed, with an error in a change of substrate of 0.80 eV, against a bar of 0.40 and 1.71 for predicting no change", "least_change_taken_as_resolved": "0.8 eV"}}, "failed": {"a barrier's change between two metals on one substrate": "an error of 0.44 eV, against a bar of 0.40 and 0.38 for predicting no change", "work of separation": "an error in a change of 1.04 J/m², against a bar of 0.45 and 0.54 for predicting no change"}}, "known_limit": "Against measurements of liquid metals on crystals with a gap, this method's works of separation did worse than predicting no change. They are those of ideal, clean faces, and can be many times the measured ones, above all on diamond, SiC and nitrides.", "warnings": ["Nothing tests how far the two crystals would react in time, or whether this interface could be grown. Other faces, endings or oxygen contents can give very different values."], "caution": "Some of these results are doubtful; see the notes after them.", "substrate": {"formula": "Te", "space_group": "P3_121", "lattice_lengths_A": [4.467, 4.467, 5.95], "face": "(10-10)", "cells_in_the_ending": 1, "outer_planes_before_relaxing": "Te, Te at 1.0 Å, Te at 2.1 Å", "hse06_gap_eV": 0.41, "r2scan_rvv10_gap_without_spin_orbit_coupling_eV": 0.34, "spin_orbit_coupling_included": true, "bare_ionisation_energy_eV": 4.7, "bare_electron_affinity_eV": 4.29}, "film": {"formula": "V2C", "space_group": "Pbcn", "lattice_lengths_A": [4.504, 5.737, 4.997], "face": "(110)", "cells_in_the_ending": 1, "outer_planes_before_relaxing": "V₂, V₂ at 0.9 Å, V₂C₂ at 1.7 Å, V₂C₂ at 2.7 Å", "on_the_relaxed_bare_face": "each element's outermost atom lies at a depth of 0.0 Å for V and 1.4 Å for C", "note": "The lattice lengths are the unstrained crystal's, and the bare levels the strained film's.", "bare_work_function_eV": 3.64}, "fit": "3 cells of V₂C(110) on 4 of Te(10-10), with [1-11] along [1-210], in 106.3 Å² and 216 atoms; the film is strained by +1.5% and −4.2% in the plane and +1.2% along its normal", "values": {"electron_barrier_eV": 0.36, "hole_barrier_eV": 0.05, "work_of_separation_J_per_m2": 3.78, "shortest_distance_across_A": 2.57, "interface_dipole_eV": -1.01}, "standard_errors": {}, "definitions": {"electron_barrier_eV": "The substrate's conduction edge less the Fermi level.", "hole_barrier_eV": "The Fermi level less the substrate's valence edge.", "work_of_separation_J_per_m2": "The energy to part the interface into two relaxed slabs, with the film still strained.", "shortest_distance_across_A": "The shortest distance between an atom of the substrate and one of the film.", "interface_dipole_eV": "How far joining raises the film's levels against the substrate's, from where a common vacuum level puts them."}, "search": ["the learned potential PET-MAD, with D3's dispersion, relaxed 96 placings of 3 pairs of endings, and has a work of separation of 3.85 J/m² for this one", "Te ends, before relaxing and in one cell of its face, in Te, Te at 1.0 Å, Te at 2.1 Å", "V₂C ends, before relaxing and in one cell of its face, in V₂, V₂ at 0.9 Å, V₂C₂ at 1.7 Å, V₂C₂ at 2.7 Å"], "other_endings": ["in the same DFT with V₂C ending in V₂, V₂C₂ at 0.9 Å, V₂C₂ at 1.8 Å, V₂ at 2.7 Å, which ranks 0.79 J/m² behind: electron barrier 0.24 eV, hole barrier 0.18 eV, dipole −1.25 eV and work of separation 2.82 J/m², with a bare work function of 3.28 eV for V₂C and V–Te nearest across (its joined cell's furthest atom, of Te, moved 1.85 Å; less sure, for a rearranged joined cell)"], "bonding": "shortest distance across 2.57 Å (V–Te, the film's atom first); contacts within 1.17 times their covalent radii and 0.7 Å of both atoms' shortest: V–Te 39.5 per nm² at 2.57–3.19 Å", "structure": {"cell_A": [[8.933, 0.0, 0.0], [0.0, 11.901, 0.0], [0.0, 0.0, 50.4]], "symbols": "Te Te Te Te Te Te Te Te Te Te Te Te Te Te Te Te Te Te Te Te Te Te Te Te Te Te Te Te Te Te Te Te Te Te Te Te Te Te Te Te Te Te Te Te Te Te Te Te Te Te Te Te Te Te Te Te Te Te Te Te Te Te Te Te Te Te Te Te Te Te Te Te V V C C C C V V V V V V V V C C C C V V V V V V V V C C C C V V V V V V V V C C C C V V V V V V V V C C C C V V V V V V V V C C C C V V V V V V V V C C C C V V V V V V V V C C C C V V V V V V V V C C C C V V V V V V V V C C C C V V V V V V V V C C C C V V V V V V V V C C C C V V V V V V", "substrate_atoms": 72, "positions_from_the_learned_potential_A": [[2.75, 11.79, 7.19], [1.07, 1.9, 8.11], [2.82, 3.88, 9.22], [0.57, 11.89, 11.11], [3.28, 1.98, 12.13], [0.59, 3.97, 13.15], [2.83, 0.0, 14.97], [1.05, 1.98, 15.99], [2.83, 3.97, 17.02], [0.59, 0.0, 18.84], [3.28, 1.98, 19.86], [0.59, 3.97, 20.89], [2.83, 0.0, 22.71], [1.05, 1.98, 23.73], [3.01, 4.27, 25.02], [0.46, 0.71, 26.17], [0.7, 3.21, 29.05], [6.68, 6.56, 28.98], [2.75, 5.84, 7.19], [1.07, 7.85, 8.11], [2.82, 9.83, 9.22], [0.57, 5.94, 11.11], [3.28, 7.93, 12.13], [0.59, 9.92, 13.15], [2.83, 5.95, 14.97], [1.05, 7.93, 15.99], [2.83, 9.92, 17.02], [0.59, 5.95, 18.84], [3.28, 7.93, 19.86], [0.59, 9.92, 20.89], [2.83, 5.95, 22.71], [1.05, 7.93, 23.73], [2.88, 9.88, 24.67], [0.24, 6.12, 26.96], [0.36, 8.79, 28.07], [7.55, 11.37, 28.77], [7.22, 11.79, 7.19], [5.54, 1.9, 8.11], [7.28, 3.88, 9.22], [5.04, 11.89, 11.11], [7.75, 1.98, 12.13], [5.06, 3.97, 13.15], [7.29, 0.0, 14.97], [5.52, 1.98, 15.99], [7.29, 3.97, 17.02], [5.06, 0.0, 18.84], [7.75, 1.98, 19.86], [5.06, 3.97, 20.89], [7.29, 0.0, 22.71], [5.52, 1.98, 23.73], [7.31, 3.95, 24.72], [3.19, 1.96, 26.97], [5.8, 2.75, 28.89], [2.84, 6.34, 29.0], [7.22, 5.84, 7.19], [5.54, 7.85, 8.11], [7.28, 9.83, 9.22], [5.04, 5.94, 11.11], [7.75, 7.93, 12.13], [5.06, 9.92, 13.15], [7.29, 5.95, 14.97], [5.52, 7.93, 15.99], [7.29, 9.92, 17.02], [5.06, 5.95, 18.84], [7.75, 7.93, 19.86], [5.06, 9.92, 20.89], [7.29, 5.95, 22.71], [5.52, 7.93, 23.73], [7.62, 10.45, 25.03], [4.57, 6.55, 26.03], [4.65, 8.98, 28.04], [3.46, 11.5, 29.17], [2.64, 0.36, 43.14], [6.5, 1.1, 43.07], [1.68, 10.59, 43.21], [4.53, 0.83, 43.2], [8.03, 0.07, 42.39], [2.09, 2.04, 42.4], [4.04, 2.4, 42.2], [0.12, 1.72, 42.24], [0.67, 11.06, 41.51], [4.68, 11.68, 41.49], [2.25, 1.09, 40.55], [7.14, 0.52, 40.54], [4.81, 1.93, 39.72], [2.87, 10.41, 39.72], [3.81, 0.23, 39.67], [0.85, 10.18, 39.68], [1.42, 1.59, 38.77], [4.37, 3.58, 38.76], [0.39, 11.82, 38.72], [2.35, 3.3, 38.73], [2.99, 0.73, 37.89], [1.04, 9.26, 37.88], [4.51, 2.64, 36.98], [0.5, 2.04, 36.99], [1.14, 11.39, 36.16], [5.14, 0.06, 36.15], [0.13, 9.71, 36.1], [3.13, 11.7, 36.09], [3.69, 3.13, 35.21], [0.69, 1.14, 35.21], [2.68, 1.44, 35.16], [7.61, 0.87, 35.16], [5.25, 2.24, 34.33], [3.32, 10.79, 34.3], [0.83, 0.22, 33.43], [2.79, 3.57, 33.43], [3.43, 1.01, 32.58], [1.5, 9.54, 32.54], [2.4, 11.25, 32.52], [5.41, 1.28, 32.53], [0.01, 0.72, 31.67], [2.99, 2.66, 31.67], [4.98, 2.93, 31.58], [0.99, 2.41, 31.69], [1.45, 11.59, 30.83], [5.61, 0.4, 30.71], [3.19, 2.18, 29.75], [7.86, 1.54, 30.22], [5.62, 8.29, 43.14], [0.55, 9.03, 43.07], [4.66, 6.62, 43.21], [7.51, 8.77, 43.2], [2.08, 8.01, 42.39], [5.07, 9.97, 42.4], [7.02, 10.34, 42.2], [3.09, 9.66, 42.24], [3.65, 7.1, 41.51], [7.65, 7.71, 41.49], [5.22, 9.02, 40.55], [1.19, 8.46, 40.54], [7.79, 9.86, 39.72], [5.85, 6.44, 39.72], [6.79, 8.16, 39.67], [3.83, 6.22, 39.68], [4.4, 9.52, 38.77], [7.34, 11.51, 38.76], [3.37, 7.85, 38.72], [5.33, 11.24, 38.73], [5.97, 8.66, 37.89], [4.02, 5.3, 37.88], [7.49, 10.58, 36.98], [3.48, 9.98, 36.99], [4.12, 7.42, 36.16], [8.12, 8.0, 36.15], [3.11, 5.74, 36.1], [6.1, 7.73, 36.09], [6.66, 11.07, 35.2], [3.67, 9.07, 35.19], [5.66, 9.38, 35.16], [1.66, 8.81, 35.16], [8.24, 10.2, 34.33], [6.31, 6.83, 34.33], [3.84, 8.16, 33.38], [5.77, 11.44, 33.38], [6.46, 8.93, 32.56], [4.45, 5.56, 32.61], [5.38, 7.27, 32.55], [8.42, 9.3, 32.57], [3.04, 8.62, 31.6], [5.95, 10.52, 31.5], [7.91, 10.94, 31.55], [3.96, 10.34, 31.61], [4.62, 7.72, 30.7], [8.74, 8.49, 30.78], [6.51, 9.2, 29.97], [2.46, 8.97, 29.75], [8.6, 4.33, 43.14], [3.52, 5.07, 43.07], [7.63, 2.65, 43.21], [1.55, 4.8, 43.2], [5.05, 4.04, 42.39], [8.05, 6.0, 42.4], [1.07, 6.37, 42.2], [6.07, 5.69, 42.24], [6.63, 3.13, 41.51], [1.7, 3.75, 41.49], [8.2, 5.05, 40.55], [4.17, 4.49, 40.54], [1.83, 5.89, 39.72], [8.82, 2.47, 39.72], [0.84, 4.19, 39.67], [6.8, 2.25, 39.68], [7.38, 5.56, 38.77], [1.39, 7.54, 38.76], [6.35, 3.88, 38.72], [8.31, 7.27, 38.73], [0.01, 4.69, 37.89], [7.0, 1.33, 37.88], [1.53, 6.61, 36.98], [6.46, 6.01, 36.99], [7.1, 3.45, 36.16], [2.16, 4.03, 36.15], [6.09, 1.77, 36.1], [0.15, 3.76, 36.09], [0.71, 7.11, 35.2], [6.65, 5.1, 35.21], [8.64, 5.42, 35.16], [4.64, 4.84, 35.17], [2.28, 6.24, 34.35], [0.35, 2.87, 34.32], [6.79, 4.18, 33.42], [8.76, 7.54, 33.4], [0.46, 5.03, 32.6], [7.41, 1.6, 32.63], [8.36, 3.34, 32.55], [2.44, 5.3, 32.58], [5.97, 4.68, 31.68], [0.02, 6.69, 31.56], [2.01, 6.95, 31.6], [6.94, 6.43, 31.64], [7.59, 3.97, 30.78], [2.58, 4.39, 30.82], [0.27, 5.78, 29.81], [4.88, 4.97, 30.04]], "relaxed_positions_A": [[2.75, 11.79, 7.19], [1.07, 1.9, 8.11], [2.82, 3.88, 9.22], [0.57, 11.89, 11.11], [3.28, 1.98, 12.13], [0.59, 3.97, 13.15], [2.83, 0.0, 14.97], [1.05, 1.98, 15.99], [2.83, 3.97, 17.02], [0.59, 0.0, 18.84], [3.28, 1.98, 19.86], [0.59, 3.97, 20.89], [2.83, 0.0, 22.71], [1.05, 1.98, 23.73], [3.04, 4.27, 25.05], [0.59, 0.94, 26.21], [0.69, 3.16, 29.13], [6.68, 7.07, 29.22], [2.75, 5.84, 7.19], [1.07, 7.85, 8.11], [2.82, 9.83, 9.22], [0.57, 5.94, 11.11], [3.28, 7.93, 12.13], [0.59, 9.92, 13.15], [2.83, 5.95, 14.97], [1.05, 7.93, 15.99], [2.83, 9.92, 17.02], [0.59, 5.95, 18.84], [3.28, 7.93, 19.86], [0.59, 9.92, 20.89], [2.83, 5.95, 22.71], [1.05, 7.93, 23.73], [2.77, 9.94, 24.67], [0.22, 6.01, 27.08], [0.64, 8.72, 27.99], [7.68, 10.96, 28.91], [7.22, 11.79, 7.19], [5.54, 1.9, 8.11], [7.28, 3.88, 9.22], [5.04, 11.89, 11.11], [7.75, 1.98, 12.13], [5.06, 3.97, 13.15], [7.29, 0.0, 14.97], [5.52, 1.98, 15.99], [7.29, 3.97, 17.02], [5.06, 0.0, 18.84], [7.75, 1.98, 19.86], [5.06, 3.97, 20.89], [7.29, 0.0, 22.71], [5.52, 1.98, 23.73], [7.34, 3.93, 24.69], [3.17, 1.79, 27.0], [5.84, 2.59, 28.94], [2.76, 6.3, 29.16], [7.22, 5.84, 7.19], [5.54, 7.85, 8.11], [7.28, 9.83, 9.22], [5.04, 5.94, 11.11], [7.75, 7.93, 12.13], [5.06, 9.92, 13.15], [7.29, 5.95, 14.97], [5.52, 7.93, 15.99], [7.29, 9.92, 17.02], [5.06, 5.95, 18.84], [7.75, 7.93, 19.86], [5.06, 9.92, 20.89], [7.29, 5.95, 22.71], [5.52, 7.93, 23.73], [7.21, 9.96, 24.73], [4.99, 5.75, 26.8], [4.38, 8.86, 27.55], [3.6, 11.37, 29.25], [2.61, 0.3, 43.2], [6.47, 1.04, 43.13], [1.65, 10.53, 43.27], [4.5, 0.77, 43.26], [8.0, 0.01, 42.46], [2.06, 1.98, 42.46], [4.01, 2.34, 42.26], [0.08, 1.66, 42.3], [0.64, 11.0, 41.58], [4.65, 11.62, 41.55], [2.21, 1.02, 40.61], [7.11, 0.46, 40.6], [4.78, 1.86, 39.78], [2.84, 10.35, 39.78], [3.78, 0.17, 39.73], [0.82, 10.12, 39.74], [1.39, 1.53, 38.83], [4.33, 3.51, 38.82], [0.36, 11.76, 38.78], [2.32, 3.24, 38.79], [2.96, 0.66, 37.95], [1.01, 9.2, 37.94], [4.48, 2.58, 37.04], [0.47, 1.98, 37.05], [1.11, 11.33, 36.22], [5.11, 0.0, 36.21], [0.1, 9.64, 36.16], [3.1, 11.63, 36.16], [3.67, 3.08, 35.26], [0.67, 1.09, 35.26], [2.66, 1.39, 35.19], [7.58, 0.82, 35.21], [5.23, 2.19, 34.36], [3.29, 10.75, 34.35], [0.79, 0.13, 33.47], [2.74, 3.49, 33.48], [3.4, 0.93, 32.6], [1.43, 9.43, 32.61], [2.35, 11.15, 32.56], [5.38, 1.24, 32.58], [-0.0, 0.61, 31.69], [2.96, 2.59, 31.7], [4.92, 2.9, 31.59], [0.97, 2.31, 31.71], [1.45, 11.48, 30.83], [5.63, 0.39, 30.79], [3.2, 2.09, 29.75], [7.88, 1.31, 30.15], [5.59, 8.23, 43.2], [0.51, 8.97, 43.13], [4.62, 6.56, 43.27], [7.47, 8.71, 43.26], [2.04, 7.94, 42.46], [5.04, 9.91, 42.46], [6.99, 10.28, 42.26], [3.06, 9.6, 42.3], [3.62, 7.03, 41.58], [7.62, 7.65, 41.55], [5.19, 8.96, 40.61], [1.16, 8.4, 40.6], [7.76, 9.8, 39.78], [5.82, 6.38, 39.78], [6.76, 8.1, 39.73], [3.79, 6.16, 39.74], [4.37, 9.46, 38.83], [7.31, 11.45, 38.82], [3.34, 7.79, 38.78], [5.3, 11.18, 38.79], [5.94, 8.6, 37.95], [3.99, 5.24, 37.94], [7.45, 10.52, 37.04], [3.45, 9.92, 37.05], [4.09, 7.36, 36.22], [8.09, 7.94, 36.21], [3.08, 5.68, 36.16], [6.07, 7.67, 36.16], [6.64, 11.02, 35.26], [3.64, 9.02, 35.27], [5.62, 9.33, 35.2], [1.62, 8.76, 35.2], [8.2, 10.12, 34.36], [6.3, 6.79, 34.38], [3.79, 8.06, 33.5], [5.71, 11.4, 33.47], [6.36, 8.87, 32.6], [4.42, 5.46, 32.65], [5.36, 7.17, 32.65], [8.33, 9.19, 32.57], [2.99, 8.52, 31.72], [5.89, 10.54, 31.65], [7.85, 10.86, 31.64], [3.92, 10.23, 31.71], [4.55, 7.55, 30.89], [8.64, 8.49, 30.7], [5.66, 9.48, 29.9], [2.64, 8.88, 29.76], [8.57, 4.26, 43.2], [3.49, 5.0, 43.13], [7.6, 2.59, 43.27], [1.52, 4.74, 43.26], [5.02, 3.98, 42.46], [8.01, 5.94, 42.46], [1.03, 6.31, 42.26], [6.04, 5.63, 42.3], [6.6, 3.07, 41.58], [1.67, 3.68, 41.55], [8.17, 4.99, 40.61], [4.14, 4.43, 40.6], [1.8, 5.83, 39.78], [8.79, 2.41, 39.78], [0.8, 4.13, 39.73], [6.77, 2.19, 39.74], [7.34, 5.5, 38.83], [1.36, 7.48, 38.82], [6.32, 3.82, 38.78], [8.28, 7.21, 38.79], [-0.02, 4.63, 37.95], [6.97, 1.27, 37.94], [1.5, 6.55, 37.04], [6.43, 5.95, 37.05], [7.07, 3.39, 36.22], [2.13, 3.97, 36.21], [6.06, 1.71, 36.16], [0.12, 3.7, 36.16], [0.68, 7.06, 35.25], [6.63, 5.05, 35.26], [8.61, 5.36, 35.21], [4.61, 4.79, 35.21], [2.24, 6.16, 34.38], [0.34, 2.83, 34.37], [6.75, 4.11, 33.46], [8.7, 7.45, 33.44], [0.41, 4.95, 32.6], [7.4, 1.52, 32.65], [8.34, 3.25, 32.6], [2.4, 5.22, 32.61], [5.93, 4.59, 31.64], [-0.03, 6.66, 31.58], [1.93, 6.9, 31.68], [6.92, 6.27, 31.72], [7.58, 3.78, 30.83], [2.58, 4.32, 30.85], [0.02, 5.64, 29.9], [4.94, 4.96, 29.89]], "largest_force_eV_per_A": 0.062}, "notes_on_the_results": {"warnings": ["The joined cell has rearranged, moving an atom of Te in Te by 4.3 Å, and another search could end elsewhere.", "The crystals have begun to react or mix, and the values include that. These atoms have lost at least half of their shortest bonds to their own crystal, and are bonded to the other: 2 Te of Te (from Te to V)."]}, "run_times": ["structure search with the learned potential PET-MAD and D3 (216 atoms): 712 s on 16 vCPUs (AMD EPYC).", "r²SCAN+rVV10 potentials and edges of a bulk crystal in our DFT code (3 atoms): 4 s on 16 vCPUs (AMD EPYC).", "HSE06 band edges of a bulk crystal in our DFT code (3 atoms): 7 s on 16 vCPUs (AMD EPYC).", "r²SCAN+rVV10 relaxation of a slab in our DFT code, 5 runs (72 to 216 atoms): 73 to 1,111 s each on 16 vCPUs (AMD EPYC).", "r²SCAN+rVV10 single point of a slab in our DFT code, 2 runs (216 atoms): 461 to 566 s each on 60 vCPUs (Intel Xeon).", "r²SCAN+rVV10 single point of a slab in our DFT code, 3 runs (72 to 144 atoms): 78 to 297 s each on 16 vCPUs (AMD EPYC)."]}